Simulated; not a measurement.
{"reaction": "Mo(CH2CHCH2)Cp(CO) + HI → MoH(CH2CHCH2)CpI(CO)", "what": "Oxidative addition in the gas: the metal inserts into the I–H bond of HI.", "abbreviations": {"Cp": "cyclopentadienyl, C5H5", "CH2CHCH2": "allyl"}, "about": "One reaction of two uncharged molecules in the gas. The first is a precursor for atomic layer or chemical vapour deposition, a fragment of one or the product of its earlier exchanges, and the other a co-reactant, etchant, by-product or radical that it may meet. Such reactions run where doses overlap, and are only analogues of those on a surface. The reaction was listed by rule, so the same pair may react faster in another way, and its molecules may never have been made. Each is taken as a monomer, though some, such as BH3 and many of Al's, dimerise. Formulas show which atoms are joined, and no multiple bonds.", "method": {"program": "PySCF 2.15.1, in Gaussian basis sets with density fitting. Elements beyond Kr have scalar-relativistic core potentials, and lighter ones no relativity.", "search": "The learned potential OrbMol-v2 searched each molecule's shapes, conformers and spins. It sought the path from random guesses with the bonds half made, and by drawing the free molecules together, and followed each saddle down on both sides. Isomers of one complex are taken to interconvert freely.", "structures": "The lowest few forms of each molecule and the lowest path's saddles were relaxed in ωB97X-D3(BJ), in def2-TZVP with def2-SVP on C and H. So were that path's intermediates, and the reactants' complex and the deepest one where the potential binds them by over 34 kJ/mol, in one whole spin. That functional also gave the harmonic vibrations (by finite differences), the dipoles, the Mayer bond orders and the Hirshfeld charges, whose free atoms are spherical, spin-restricted Hartree–Fock ones.", "energies": "Single points on those structures in def2-TZVPD, with no counterpoise correction. ωB97M-V is the main method, and each molecule has the spin that is lowest in it. Open shells are unrestricted, and so is a singlet saddle, pair's complex or molecule with a partly filled d shell, where ωB97X-D3(BJ) finds that lower. Those states were tested for stability only in that functional, from which the others start. The d⁰ molecules of Cr, Ru and Os were tested too, unless a doubt says otherwise, but are taken as open shells only where all four functionals prefer that by 8 kJ/mol or more, since exact exchange favours it. Other singlet molecules are restricted and untested. r²SCAN has no exact exchange, and usually puts barriers too low. Spin–orbit coupling is left out, but for the levels of free O, OH and halogen atoms, which are from separate first-order PBE0 runs in our DFT code.", "thermal_terms": "Ideal gases at 1 bar, of rigid rotors with unscaled harmonic vibrations, each in one conformer. The entropy of modes under about 100 cm⁻¹ is damped by Grimme's formula. All the methods share these terms.", "rates": "Transition-state theory from the free reactants over each saddle, with Eckart's tunnelling. That is in series with their meeting, as hard spheres 5 Å across, and with the products' parting, by detailed balance with such a meeting (or for a single product, with its falling apart at kT/h). They're forward rates, in the limit of high pressure, with any complex in a steady state. An error of 10 kJ/mol changes one eightfold at 300 °C. The shared entropies' error can be tenfold too, and isn't in the spread."}, "known_errors": ["Against measurements on small molecules, ωB97M-V missed three of our five marks. Its reaction enthalpies are off by 7 kJ/mol on average (8%) in 27 cases with no transition metal, which passed, and by 20 (24%) in 14 with one, which missed. Its 16 rates of abstraction are off threefold on average, which passed. Its 12 other rates are off twentyfold, and their changes between like cases by 106%, which missed. The worst are its only two of transition metals: Ti(NMe2)4 with NH3 is ten million times too slow, for no known reason, and Fe(CO)4 with H2, which changes spin, 20,000 times too fast. Its 20 activation energies are off by 7 kJ/mol (42%), which missed. In that order CCSD(T), which lacks that Ti case, is off by 6%, 16%, elevenfold, eightfold and 21%. Four more cases have no calculated rate. Nearly all the rates are of silanes and germanes, and none is of Mo, W, Ru, Rh or Ir, nor of an exchange between centres, a silylation, an addition to an oxo or a transfer of O.", "In 47 random cases with a rate, most of them small, a separate search from other random starts gave one over ten times higher in 1 (2%), by 300,000 times, and over ten times lower in 2.", "DFT refines only the potential's lowest saddle for a stage, unless that fails. "], "molecules": {"Mo(CH2CHCH2)Cp(CO)": {"spin": "singlet", "other_spins_over_it_kJ_mol": {"triplet": {"ωB97M-V": 10.3, "PW6B95-D3(BJ)": 19.9, "PBE0-D3(BJ)": 11.0, "r²SCAN-D4": 9.8}}, "charges_e": ["Mo +0.43"], "dipole_D": 2.47, "symmetry_number": 1}, "HI": {"spin": "singlet", "reacting_bonds": ["I–H 1.61 Å, order 0.99"], "charges_e": ["I -0.06"], "dipole_D": 0.51, "symmetry_number": 1}, "MoH(CH2CHCH2)CpI(CO)": {"search": "This form is from a further search, which made its ligands change places. It's 24 kJ/mol under the first search's in ωB97M-V, from which the path was sought.", "spin": "singlet", "reacting_bonds": ["Mo–I 2.81 Å, order 0.92", "Mo–H 1.66 Å, order 0.85"], "charges_e": ["Mo +0.39"], "dipole_D": 5.75, "symmetry_number": 1}}, "the_parted_bond_in_the_product": "I–H 4.25 Å, order 0.00", "reaction_enthalpy_at_298_K_kJ_mol": {"ωB97M-V": -153.4, "PW6B95-D3(BJ)": -156.3, "PBE0-D3(BJ)": -157.7, "r²SCAN-D4": -152.5, "range": "5.2 kJ/mol, 3% of their mean size", "signs": "agree"}, "of_which_zero_point_kJ_mol": 16.3, "reaction_entropy_at_298_K_J_mol_K": -158.7, "ωB97M-V_reaction_free_energy_at_1_bar_kJ_mol": {"100 °C": -93.9, "200 °C": -77.6, "300 °C": -61.3, "400 °C": -45.0}, "paths": [{"whole_spin": "singlet", "tries": 88, "path": "The lowest found. A lower one may exist.", "stages": [{"no_barrier": "On the potential the free reactants can fall together into the product with no barrier. ωB97X-D3(BJ) single points at 25 places on that approach, from +10 to -164 kJ/mol over those molecules in their lowest spins, show none over 4 kJ/mol, though one between two of them wouldn't show, and that functional and basis tend to bind more than ωB97M-V does."}], "lowest_complexes_found": [{"what": "the reactants' complex", "enthalpy_over_the_free_reactants_at_298_K_kJ_mol": {"ωB97M-V": -70.7, "PW6B95-D3(BJ)": -78.0, "PBE0-D3(BJ)": -80.8, "r²SCAN-D4": -73.5, "range": "10.1 kJ/mol, 13% of their mean size", "signs": "agree"}, "entropy_at_298_K_J_mol_K": -148.7, "parting": ["I–H 1.62 Å, order 0.93"], "forming": ["Mo–I 2.72 Å, order 0.64", "Mo–H 3.54 Å, order 0.02"], "charge_on_the_first_reactants_atoms_e": -0.19}]}], "rates": {"no_saddle": "The methods enter only by the reaction's free energy, so their agreement says nothing of the rate's error.", "°C": [100, 200, 300, 400], "log10_rate_constant_cm3_per_molecule_and_s": {"hard spheres": [-9.6, -9.6, -9.5, -9.5]}, "ωB97M-V_log10_chance_per_collision": [0.0, 0.0, 0.0, 0.0], "ωB97M-V_limited_at_300_°C_by": "the reactants' meeting, so this is only a ceiling, and the need to line up can make the real rate far lower"}, "doubts": ["A single product has to lose its energy in collisions, so at a reactor's low pressure the rate can be far lower, or the product may fall apart in another way.", "Some of these results are doubtful; see the notes after them."], "notes_on_the_results": {"doubts": ["The product's values are for its lowest isomer, whose new ligands are 142° apart. The path may end in a higher isomer that has them side by side, and no way between the two was sought."]}, "run_times": ["search over shapes, conformers and spins, with the learned potential OrbMol-v2, 3 runs (2 to 23 atoms): 7 to 292 s each on 4 vCPUs (AMD EPYC, Intel Xeon).", "ωB97X-D3(BJ) relaxations and vibrations, and single points in four functionals, in PySCF (21 atoms): 5,896 s on 8 vCPUs (AMD EPYC).", "ωB97X-D3(BJ) relaxations and vibrations, and single points in four functionals, in PySCF (2 atoms): 11 s on 4 vCPUs (AMD EPYC).", "ωB97X-D3(BJ) relaxations and vibrations, and single points in four functionals, in PySCF, 3 runs (23 atoms): 2,269 to 4,171 s each on 16 vCPUs (AMD EPYC).", "search for a reaction's path, with the learned potential OrbMol-v2 (23 atoms): 964 s on 16 vCPUs (AMD EPYC).", "ωB97X-D3(BJ) single points along a path, in PySCF (23 atoms): 1,504 s on 16 vCPUs (Intel Xeon).", "ωB97X-D3(BJ) relaxation of a complex, its vibrations, and single points in four functionals, in PySCF (23 atoms): 2,945 s on 16 vCPUs (AMD EPYC).", "search for forms with the ligands in other places, with the learned potential OrbMol-v2 (23 atoms): 61 s on 4 vCPUs (Intel Xeon)."]}